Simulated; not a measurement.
{"series": "Diffusion of Mg in place of Si, with one Si vacancy, along grain boundaries of NiSi2 (fluorite)", "what_changes": "the boundary", "about": "These values are gathered from the members' own records, and the series may have further members that aren't given here. A pair of members is compared in the methods that have both. The methods disagree on it if two put it in opposite orders, each by more than any stated margin, and it's otherwise too close to tell if one is within that margin. Signs are counted likewise. A percentage is null where the mean size is within the margin. Agreement between methods doesn't show that they're right.", "quantities": [{"quantity": "migration barrier in the easiest direction, in eV", "methods_and_checks": ["r²SCAN forms and saddles in the DFT code, from a learned potential's search, with the other methods as single points on those structures, scaled to their own lattices. They're at 0 K, with one defect in a small periodic cell. Each migration barrier counts from the lowest state in its own cell, so a boundary that binds the mover can have a higher one than the crystal and still carry more. A migration barrier leaves out the cost of forming the defect. Antisites weren't sought beside a guest, while one of the host's own defects stands for any small group that was found with that atom less or more. Too few measurements could be compared to pass or fail our migration barriers in conducting compounds. The mean error of r²SCAN was 1.56 eV for 3 loosely measured activation energies of guests in films of TiN (205% of their size, with all of ours too high). Such measurements disagree widely, and a film may have open gaps between its grains. "], "members": [{"member": "Σ11 (113)[1-10] symmetric tilt boundary", "r²SCAN": 2.18, "PBEsol": 2.09, "RPBE": 1.97}, {"member": "Σ5 (310)[001] symmetric tilt boundary", "note": "At the boundary a lone Si vacancy's lowest form has antisites in r²SCAN. Those weren't sought systematically beside the guest, so the pair may be only metastable, and its values don't compare with that vacancy's.", "r²SCAN": 1.52, "PBEsol": 1.44, "RPBE": 1.34}, {"member": "Σ5 (210)[001] symmetric tilt boundary", "r²SCAN": 1.99, "PBEsol": 1.87, "RPBE": 1.72}], "agreement": {"margin": 0.05, "all methods": {"on_each_member's_sign": {"agree": 3, "disagree": 0}, "on_each_pair's_order": {"agree": 3, "disagree": 0}}, "PBEsol against r²SCAN": {"on_each_member's_sign": {"agree": 3, "disagree": 0}, "on_each_pair's_order": {"agree": 3, "disagree": 0}, "mean_difference": -0.0967, "mean_absolute_difference_as_percent_of_the_mean_size": 5.1, "mean_absolute_difference_in_changes_between_members_as_percent_of_their_mean_size": 6.1}, "RPBE against r²SCAN": {"on_each_member's_sign": {"agree": 3, "disagree": 0}, "on_each_pair's_order": {"agree": 3, "disagree": 0}, "mean_difference": -0.22, "mean_absolute_difference_as_percent_of_the_mean_size": 11.6, "mean_absolute_difference_in_changes_between_members_as_percent_of_their_mean_size": 13.6}}}, {"quantity": "segregation energy of the lowest state, in eV (negative where it's bound)", "methods_and_checks": ["r²SCAN forms and saddles in the DFT code, from a learned potential's search, with the other methods as single points on those structures, scaled to their own lattices. They're at 0 K, with one defect in a small periodic cell. Each migration barrier counts from the lowest state in its own cell, so a boundary that binds the mover can have a higher one than the crystal and still carry more. A migration barrier leaves out the cost of forming the defect. Antisites weren't sought beside a guest, while one of the host's own defects stands for any small group that was found with that atom less or more. Too few measurements could be compared to pass or fail our migration barriers in conducting compounds. The mean error of r²SCAN was 1.56 eV for 3 loosely measured activation energies of guests in films of TiN (205% of their size, with all of ours too high). Such measurements disagree widely, and a film may have open gaps between its grains. "], "members": [{"member": "Σ11 (113)[1-10] symmetric tilt boundary", "r²SCAN": -1.13, "PBEsol": -1.28, "RPBE": -1.35}, {"member": "Σ5 (310)[001] symmetric tilt boundary", "note": "At the boundary a lone Si vacancy's lowest form has antisites in r²SCAN. Those weren't sought systematically beside the guest, so the pair may be only metastable, and its values don't compare with that vacancy's."}, {"member": "Σ5 (210)[001] symmetric tilt boundary", "r²SCAN": -0.5, "PBEsol": -0.62, "RPBE": -0.69}]}, {"quantity": "migration barrier in the easiest direction less the perfect crystal's, in eV", "methods_and_checks": ["r²SCAN forms and saddles in the DFT code, from a learned potential's search, with the other methods as single points on those structures, scaled to their own lattices. They're at 0 K, with one defect in a small periodic cell. Each migration barrier counts from the lowest state in its own cell, so a boundary that binds the mover can have a higher one than the crystal and still carry more. A migration barrier leaves out the cost of forming the defect. Antisites weren't sought beside a guest, while one of the host's own defects stands for any small group that was found with that atom less or more. Too few measurements could be compared to pass or fail our migration barriers in conducting compounds. The mean error of r²SCAN was 1.56 eV for 3 loosely measured activation energies of guests in films of TiN (205% of their size, with all of ours too high). Such measurements disagree widely, and a film may have open gaps between its grains. "], "members": [{"member": "Σ11 (113)[1-10] symmetric tilt boundary", "r²SCAN": 0.8, "PBEsol": 0.84, "RPBE": 0.78}, {"member": "Σ5 (310)[001] symmetric tilt boundary", "note": "At the boundary a lone Si vacancy's lowest form has antisites in r²SCAN. Those weren't sought systematically beside the guest, so the pair may be only metastable, and its values don't compare with that vacancy's.", "r²SCAN": 0.14, "PBEsol": 0.19, "RPBE": 0.15}, {"member": "Σ5 (210)[001] symmetric tilt boundary", "r²SCAN": 0.61, "PBEsol": 0.62, "RPBE": 0.52}], "agreement": {"margin": 0.05, "all methods": {"on_each_member's_sign": {"agree": 3, "disagree": 0}, "on_each_pair's_order": {"agree": 3, "disagree": 0}}, "PBEsol against r²SCAN": {"on_each_member's_sign": {"agree": 3, "disagree": 0}, "on_each_pair's_order": {"agree": 3, "disagree": 0}, "mean_difference": 0.0333, "mean_absolute_difference_as_percent_of_the_mean_size": 6.5, "mean_absolute_difference_in_changes_between_members_as_percent_of_their_mean_size": 6.1}, "RPBE against r²SCAN": {"on_each_member's_sign": {"agree": 3, "disagree": 0}, "on_each_pair's_order": {"agree": 3, "disagree": 0}, "mean_difference": -0.0333, "mean_absolute_difference_as_percent_of_the_mean_size": 7.7, "mean_absolute_difference_in_changes_between_members_as_percent_of_their_mean_size": 15.2}}}, {"quantity": "activation energy of that mover's dilute flux in the easiest direction less the perfect crystal's, in eV (with the segregation energy counted)", "methods_and_checks": ["r²SCAN forms and saddles in the DFT code, from a learned potential's search, with the other methods as single points on those structures, scaled to their own lattices. They're at 0 K, with one defect in a small periodic cell. Each migration barrier counts from the lowest state in its own cell, so a boundary that binds the mover can have a higher one than the crystal and still carry more. A migration barrier leaves out the cost of forming the defect. Antisites weren't sought beside a guest, while one of the host's own defects stands for any small group that was found with that atom less or more. Too few measurements could be compared to pass or fail our migration barriers in conducting compounds. The mean error of r²SCAN was 1.56 eV for 3 loosely measured activation energies of guests in films of TiN (205% of their size, with all of ours too high). Such measurements disagree widely, and a film may have open gaps between its grains. "], "members": [{"member": "Σ11 (113)[1-10] symmetric tilt boundary", "r²SCAN": -0.33, "PBEsol": -0.44, "RPBE": -0.58}, {"member": "Σ5 (310)[001] symmetric tilt boundary", "note": "At the boundary a lone Si vacancy's lowest form has antisites in r²SCAN. Those weren't sought systematically beside the guest, so the pair may be only metastable, and its values don't compare with that vacancy's."}, {"member": "Σ5 (210)[001] symmetric tilt boundary", "r²SCAN": 0.1, "PBEsol": 0.01}]}]}